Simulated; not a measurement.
{"formula": "GaAlP2", "space_group": "R3m", "property": "a calculation that gave no result", "of": {"calculation": "a switching path"}, "method": {"name": "a switching path, for the crystal as relaxed in r²SCAN", "program": "The DFT code for the ground state"}, "notes": ["The remaining notes are on the crystal's structure and ground state.", "The gap in r²SCAN is typically 20 to 30% too narrow, by our tests."], "structure": {"cell": {"a": 3.866, "c": 18.936}, "sites": [["Ga", "3a", 0, 0, 0], ["Al", "3a", 0, 0, 0.4997], ["P", "3a", 0, 0, 0.125], ["P", "3a", 0, 0, 0.6249]], "relaxed_in": "r²SCAN", "starting_structure": "a guess, made by putting other elements into another crystal's structure, and relaxing or resizing it with learned potentials"}, "ground_state": {"method": "r²SCAN", "program": "dft", "energy_above_hull_meV_per_atom": 3, "magnetic_order": "none"}, "notes_on_the_results": {"notes": ["The polarisation would be the change from a reference, a non-polar structure halfway to the reversed crystal, and each one that DFT was given couldn't be relaxed, or changed too far as it relaxed. The search found only far references, which take a large shear, or a shift of over 1.2 Å for some atom or 0.56 Å as a root mean square. A real crystal may well not switch by so long a route."]}, "run_times": {"this_calculation": ["r²SCAN relaxation, 2 runs (4 atoms): 11 s (108 k-points, 14 steps) and 17 s (576 k-points, 8 steps) on 4 vCPUs (AMD EPYC).", "r²SCAN relaxation (4 atoms, 3,042 k-points, 5 steps): 11 s on 16 vCPUs (AMD EPYC).", "Together these used 4.8 vCPU-minutes."]}}